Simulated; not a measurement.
{"series": "Defects on a site of Mg in rock-salt MgO, at the charge -1", "what_changes": "the guest", "about": "These values are gathered from the members' own records, and the series may have further members that aren't given here. A pair of members is compared in the methods that have both. The methods disagree on it if two put it in opposite orders, each by more than any stated margin, and it's otherwise too close to tell if one is within that margin. Signs are counted likewise. A percentage is null where the mean size is within the margin. Agreement between methods doesn't show that they're right.", "quantities": [{"quantity": "the relaxation volume with the Fermi level tied to the valence band's edge, in Å³", "methods_and_checks": ["Plane-wave PAW DFT, from supercells' stresses, with each method on its own lattice. Against measurements, and as a share of their mean size, HSE06 missed the volumes of 12 dopants in Si, Ge, GaAs and diamond by 20% on average, the pressure shifts of 16 levels in Si, Ge, GaAs and InP by 19%, and the traceless dipoles of 6 defects in Si and diamond by 26%, with every clear sign right. Most of those levels' shifts are largely the band's own. No other host was checked, and so no oxide or nitride."], "members": [{"member": "Ag on a site of Mg", "HSE06": 12.0, "DD-r²SCAN": 11.9, "r²SCAN": 11.9}, {"member": "Au on a site of Mg", "HSE06": 14.6, "DD-r²SCAN": 14.6, "r²SCAN": 14.7}, {"member": "B on a site of Mg", "HSE06": 10.9, "DD-r²SCAN": 10.7, "r²SCAN": 10.5}, {"member": "Co on a site of Mg", "HSE06": 3.5, "DD-r²SCAN": 3.6, "r²SCAN": 3.2, "HSEsol": 2.9}, {"member": "Cu on a site of Mg", "HSE06": 4.7, "DD-r²SCAN": 4.6, "r²SCAN": 4.4}, {"member": "Fe on a site of Mg", "HSE06": 5.0, "DD-r²SCAN": 5.1, "r²SCAN": 4.7}, {"member": "Ga on a site of Mg", "HSE06": 14.7, "DD-r²SCAN": 14.6, "r²SCAN": 14.3}, {"member": "Li on a site of Mg", "HSE06": 0.3, "DD-r²SCAN": 0.3, "r²SCAN": 0.1, "HSEsol": 0.2}, {"member": "Na on a site of Mg", "HSE06": 5.6, "DD-r²SCAN": 5.3, "r²SCAN": 5.3, "HSEsol": 5.3}, {"member": "Ni on a site of Mg", "HSE06": 4.2, "DD-r²SCAN": 4.2, "r²SCAN": 3.8}, {"member": "Pd on a site of Mg", "HSE06": 10.5, "DD-r²SCAN": 10.5, "r²SCAN": 10.4}, {"member": "Rh on a site of Mg", "HSE06": 9.0, "DD-r²SCAN": 9.3, "r²SCAN": 9.0}, {"member": "a vacancy of Mg", "HSE06": 2.9, "DD-r²SCAN": 3.1, "HSEsol": 2.4}], "agreement": {"margin": 0.7, "all methods": {"on_each_member's_sign": {"agree": 12, "disagree": 0, "too_close_to_tell": 1}, "on_each_pair's_order": {"agree": 70, "disagree": 0, "too_close_to_tell": 8}}, "DD-r²SCAN against HSE06": {"on_each_member's_sign": {"agree": 12, "disagree": 0, "too_close_to_tell": 1}, "on_each_pair's_order": {"agree": 70, "disagree": 0, "too_close_to_tell": 8}, "mean_difference": -0.00769, "mean_absolute_difference_as_percent_of_the_mean_size": 1.5, "mean_absolute_difference_in_changes_between_members_as_percent_of_their_mean_size": 3.4}, "r²SCAN against HSE06": {"on_each_member's_sign": {"agree": 11, "disagree": 0, "too_close_to_tell": 1}, "on_each_pair's_order": {"agree": 60, "disagree": 0, "too_close_to_tell": 6}, "mean_difference": -0.225, "mean_absolute_difference_as_percent_of_the_mean_size": 3.1, "mean_absolute_difference_in_changes_between_members_as_percent_of_their_mean_size": 3.4}, "HSEsol against HSE06": {"on_each_member's_sign": {"agree": 3, "disagree": 0, "too_close_to_tell": 1}, "on_each_pair's_order": {"agree": 5, "disagree": 0, "too_close_to_tell": 1}, "mean_difference": -0.375, "mean_absolute_difference_as_percent_of_the_mean_size": 12.2, "mean_absolute_difference_in_changes_between_members_as_percent_of_their_mean_size": 10.3}}}]}